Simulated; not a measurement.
{"formula": "Fr2AgBiCl6", "space_group": "Fm-3m", "property": "orbital make-up of the electronic states", "method": {"name": "r²SCAN+rVV10, with Löwdin's projections of the states", "program": "our DFT code", "known_error": "In our tests on 61 crystals, our DFT code and VASP agreed within 0.05 eV on a centre and 1 point on a share nine times in ten, but another choice of orbitals often changes a share by 10 to 60% of itself, and typically moves a centre by 0.1 eV, or by 0.3 for an early metal's d and 0.7 for a metal's p."}, "notes": ["Our DFT code projects the states on free atoms' orbitals, made orthogonal by Löwdin's method, and our own script averages over energy, so counts and shares are approximate.", "A shell's centre is the mean energy of the middle 80% of its filled states, over all its element's atoms, and its marks are the means around their 10% and 90% points. Its count includes its share of the bonds, so a formally empty shell has one too.", "Energies are from the valence-band top, and states are counted down to −12 eV, or −17 for Bi 6s, Bi 6p and Cl 3p. A shell may have gaps between its marks, so its centre is a mean and needn't be a level. Weight in a distant band can pull a mark far out, and the centre too.", "The shares of the highest filled and the lowest empty state are means over any states that are degenerate with them. Those within 0.3 eV can differ, since a flatter band nearby can outweigh that state.", "The rest of the states lies in shells that aren't named, such as most elements' outer s, or in no orbital, as between the atoms. At the lowest empty state it is so large that the named shells are a poor description. Most metals' empty p shells aren't projected on, so their neighbours' counts and shares take in part of that weight.", "These states are calculated without spin–orbit coupling, which would split Bi 6p.", "The remaining notes are on the crystal's structure and ground state.", "Nearly all the compounds of Fr from which the hull is built are copies of like elements' compounds, so a missing competing phase is likelier than usual.", "r²SCAN+rVV10 puts Cu's and Ag's filled d levels too high, so such a compound's gap is typically 1 to 2 eV too narrow, and can close.", "With spin–orbit coupling a gap in r²SCAN+rVV10 is usually too narrow, so it needn't be nearer the real one than the gap without."], "values": {"filled_shells": {"Ag 4d": {"electrons_per_atom": 9.9, "centre_eV": -2.4, "lower_mark_eV": -4.0, "upper_mark_eV": -1.0}, "Bi 6s": {"electrons_per_atom": 2.0, "centre_eV": -9.93, "lower_mark_eV": -14.1, "upper_mark_eV": -2.1}, "Bi 6p": {"electrons_per_atom": 1.9, "centre_eV": null, "lower_mark_eV": null, "upper_mark_eV": -2.0}, "Cl 3p": {"electrons_per_atom": 5.6, "centre_eV": -2.83, "lower_mark_eV": -4.7, "upper_mark_eV": -1.8}}, "shares_within_0.3_eV_of_the_valence_band_top_percent": {"Cl 3p": 55, "Ag 4d": 33, "Bi 6s": 9, "Bi 6p": 1, "the rest": 1}, "shares_within_0.3_eV_of_the_conduction_band_bottom_percent": {"Bi 6p": 53, "Cl 3p": 9, "the rest": 38}, "shares_of_the_highest_filled_state_percent": {"Cl 3p": 57, "Ag 4d": 33, "Bi 6s": 9, "the rest": 1}, "shares_of_the_lowest_empty_state_percent": {"Bi 6p": 53, "Cl 3p": 6, "the rest": 41}}, "structure": {"cell": {"a": 10.763}, "sites": [["Fr", "8c", 0.25, 0.25, 0.25], ["Ag", "4a", 0, 0, 0], ["Bi", "4b", 0.5, 0.5, 0.5], ["Cl", "24e", 0.2489, 0, 0]], "relaxed_in": "r²SCAN+rVV10", "starting_structure": "a guess, made by putting other elements into another crystal's structure, with its cell estimated from like compounds, by learned potentials and a fit to DFT's volumes"}, "ground_state": {"method": "r²SCAN+rVV10", "program": "our DFT code", "energy_above_hull_meV_per_atom": 0, "magnetic_order": "none"}, "notes_on_the_results": {"notes": ["Part of Bi 6p lies far down, among the s bands, which pull its lower mark down to −15.2 eV, and can pull its centre too, which comes out at −5.92 eV, so neither is given as a value."]}, "run_times": {"this_property": ["Our DFT code, r²SCAN+rVV10 single point with density of states (10 atoms, 4×4×4 k-mesh, 9×9×9 k-mesh for the density of states): 9 s on 16 vCPUs (AMD EPYC)."]}}